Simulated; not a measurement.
{"material": "P6/mmm MgB₂(0001) on R-3 In₆WO₁₂(0001)", "family": "metals on semiconductors and insulators", "design": {"substrate": "In6WO12", "film": "MgB2", "fit": 1}, "method": "One abrupt interface between two stoichiometric slabs in vacuum, at 0 K, with the film strained to the substrate. Indices are on the axes of each space group's standard setting. Each crystal was relaxed beforehand in r²SCAN+rVV10 in VASP. The learned potential PET-MAD ranked its faces and endings, and with D3 chose the arrangement, and but for magnetic metals and some other magnets set the film's thinning and inner displacements and each slab's far face, which DFT holds as they are. r²SCAN+rVV10 in our DFT code (PAW, 480 eV, dipole correction) relaxed up to 6 Å on each side of the interface, and the same atoms of each slab alone, for up to three pairs of endings. The values are those of the pair with the highest work of separation less the cost of its two cuts, which is the potential's less what the bare slabs gain in DFT. Band edges are those of the unstrained bulk crystals in HSE06, plus any spin–orbit shift from r²SCAN in VASP, lined up by the atoms' potentials in each slab's middle, and followed to the interface along any field there.", "check_against_measurements": {"summary": "The barriers were compared with published measurements on 249 pairs, whatever face was measured and with a pair's two barriers related by its measured gap, and were 0.45 eV off for electrons and 0.53 for holes (root mean square), with the largest misses on wide gaps. Their differences between two substrates under one metal beat predicting none, though for electrons only narrowly without the gaps of over 5 eV, but those between two metals on one substrate didn't: they were 0.44 eV off against 0.38, though 70% of those measured at 0.2 eV or more had the right sign. The works were compared with those of 62 pairs, mostly from liquid drops on ceramics or glass and then raised by 28% (the median by which the solid metals' calculated surface energies exceed their liquids' measured surface tensions), and were 0.76 J/m² too high on average, most of all on nitrides, SiC and diamond, and their differences were worse than predicting none (1.04 against 0.54 J/m²). The dipole is unchecked. Where two metals' barriers were calculated to differ by 0.65 eV or more, the measured difference was typically a third of that, so a ranking of metals is the calculation's, and may not hold in real contacts. The 25 electron barriers that were calculated at 0.6 eV or less, with 1.5 eV or more for holes, were 0.5 eV too low on average. About a fifth of the library was added after this comparison: most of its magnets, ordered alloys and semimetals, every crystal of over 24 atoms, and those with Pr, Nd or a noble gas. Eleven electron barriers with those metals, seven of them Cr's, were then 0.77 eV off, or 0.43 without Cr on BN, which was 2.2 eV too low. Three more were stopped unfinished.", "properties": {"electron barrier": {"bar": "missed, with an error in a change of substrate of 0.63 eV, against a bar of 0.40 and 1.31 for predicting no change", "least_change_taken_as_resolved": "0.65 eV"}, "hole barrier": {"bar": "missed, with an error in a change of substrate of 0.80 eV, against a bar of 0.40 and 1.71 for predicting no change", "least_change_taken_as_resolved": "0.8 eV"}}, "failed": {"a barrier's change between two metals on one substrate": "an error of 0.44 eV, against a bar of 0.40 and 0.38 for predicting no change", "work of separation": "an error in a change of 1.04 J/m², against a bar of 0.45 and 0.54 for predicting no change"}}, "known_limit": "Against measurements of liquid metals on crystals with a gap, this method's works of separation did worse than predicting no change. They are those of ideal, clean faces, and can be many times the measured ones, above all on diamond, SiC and nitrides.", "warnings": ["Nothing tests how far the two crystals would react in time, or whether this interface could be grown. Other faces, endings or oxygen contents can give very different values."], "caution": "Some of these results are doubtful; see the notes after them.", "substrate": {"formula": "In6WO12", "space_group": "R-3", "lattice_lengths_A": [9.497, 9.497, 8.948], "face": "(0001)", "cells_in_the_ending": 1, "outer_planes_before_relaxing": "O₃, O₃ at 0.5 Å, In₃W at 0.9 Å, In₃ at 1.3 Å", "on_the_relaxed_bare_face": "each element's outermost atom lies at a depth of 0.0 Å for O, 0.8 Å for W and 0.9 Å for In", "hse06_gap_eV": 3.72, "r2scan_rvv10_gap_without_spin_orbit_coupling_eV": 2.7, "spin_orbit_coupling_included": true, "bare_ionisation_energy_eV": 8.07, "bare_electron_affinity_eV": 4.35}, "film": {"formula": "MgB2", "space_group": "P6/mmm", "lattice_lengths_A": [3.068, 3.068, 3.491], "face": "(0001)", "cells_in_the_ending": 1, "outer_planes_before_relaxing": "Mg, B₂ at 1.7 Å", "on_the_relaxed_bare_face": "each element's outermost atom lies at a depth of 0.0 Å for Mg and 1.6 Å for B", "note": "The lattice lengths are the unstrained crystal's, and the bare levels the strained film's.", "bare_work_function_eV": 4.29}, "fit": "9 cells of MgB₂(0001) on 1 of In₆WO₁₂(0001), with [2-1-10] along [11-20], in 78.1 Å² and 241 atoms; the film is strained by +3.2% and +3.2% in the plane and −0.5% along its normal", "values": {"electron_barrier_eV": 0.12, "hole_barrier_eV": 3.6, "work_of_separation_J_per_m2": 2.56, "shortest_distance_across_A": 1.96, "interface_dipole_eV": -0.17}, "standard_errors": {"electron_barrier_eV": 0.2, "hole_barrier_eV": 0.2, "interface_dipole_eV": 0.2}, "definitions": {"electron_barrier_eV": "The substrate's conduction edge less the Fermi level.", "hole_barrier_eV": "The Fermi level less the substrate's valence edge.", "work_of_separation_J_per_m2": "The energy to part the interface into two relaxed slabs, with the film still strained.", "shortest_distance_across_A": "The shortest distance between an atom of the substrate and one of the film.", "interface_dipole_eV": "How far joining raises the film's levels against the substrate's, from where a common vacuum level puts them.", "standard_errors": "Rough allowances for tied endings, a field in a slab, charge in r²SCAN's bands or a semimetal's gap on the k-mesh. They aren't statistical, and leave out the method's own error."}, "search": ["the learned potential PET-MAD, with D3's dispersion, relaxed 32 placings of 2 pairs of endings, and has a work of separation of 2.58 J/m² for this one", "In₆WO₁₂ ends, before relaxing and in one cell of its face, in O₃, O₃ at 0.5 Å, In₃W at 0.9 Å, In₃ at 1.3 Å", "MgB₂ ends, before relaxing and in one cell of its face, in Mg, B₂ at 1.7 Å"], "other_endings": ["in the same DFT with MgB₂ ending in B₂, Mg at 1.7 Å, which ranks 0.47 J/m² behind: electron barrier −0.21 eV, hole barrier 3.93 eV, dipole +1.39 eV and work of separation 1.59 J/m², with a bare work function of 5.52 eV for MgB₂ and B–O nearest across (its joined cell's furthest atom, of B, moved 0.71 Å; less sure, for charge in r²SCAN's own bands and a negative barrier)"], "bonding": "shortest distance across 1.96 Å (Mg–O, the film's atom first); contacts within 1.17 times their covalent radii and 0.7 Å of both atoms' shortest: Mg–O 20.5 per nm² at 1.96–2.37 Å", "structure": {"cell_A": [[9.497, 0.0, 0.0], [-4.748, 8.224, 0.0], [0.0, 0.0, 48.0]], "symbols": "O O O O O O In In In W In In In O O O O O O O O O O O O In In In W In In In O O O O O O O O O O O O In In In W In In In O O O O O O O O O O O O In In In W In In In O O O O O O O O O O O O In In In W In In In O O O O O O O O O O O O In In In W In In In O O O O O O O O O O O O In In In W In In In O O O O O O B B Mg B B Mg B B Mg B B Mg B B Mg B B Mg B B Mg B B Mg B B Mg B B Mg B B Mg B B Mg B B Mg B B Mg B B Mg B B Mg B B Mg B B Mg B B Mg B B Mg B B Mg B B Mg B B Mg B B Mg B B Mg B B Mg B B Mg B B Mg B B Mg B B Mg B B Mg B B Mg B B Mg B B Mg B B Mg B B Mg", "substrate_atoms": 133, "positions_from_the_learned_potential_A": [[0.8, 1.42, 7.18], [-3.93, 6.83, 7.18], [3.12, 8.22, 7.18], [4.02, 0.94, 7.62], [3.56, 4.27, 7.62], [6.67, 3.01, 7.62], [5.52, 4.82, 8.09], [6.16, 1.03, 8.09], [2.56, 2.37, 8.09], [9.49, 0.0, 8.0], [-0.98, 3.37, 8.53], [-1.34, 7.39, 8.53], [2.32, 5.69, 8.53], [0.89, 7.21, 8.68], [1.05, 3.85, 8.68], [-1.94, 5.39, 8.67], [4.11, 6.69, 9.3], [8.49, 1.32, 9.3], [1.65, 0.22, 9.3], [5.49, 4.18, 10.17], [5.62, 1.39, 10.17], [3.14, 2.66, 10.17], [-0.86, 3.71, 10.7], [-1.11, 7.11, 10.7], [1.97, 5.63, 10.7], [0.88, 7.52, 11.01], [1.32, 3.7, 11.01], [-2.21, 5.23, 11.01], [4.75, 2.74, 11.25], [3.89, 6.21, 11.4], [8.17, 1.75, 11.4], [2.18, 0.27, 11.4], [0.85, 1.81, 11.78], [-3.61, 6.59, 11.78], [2.76, 8.05, 11.78], [4.09, 1.28, 12.28], [3.81, 4.05, 12.28], [6.35, 2.9, 12.28], [0.66, 6.95, 13.14], [0.94, 4.18, 13.14], [-1.6, 5.32, 13.14], [3.9, 6.42, 13.65], [8.36, 1.64, 13.65], [1.98, 0.16, 13.65], [0.86, 2.05, 14.0], [-3.4, 6.45, 14.0], [2.54, 7.94, 14.0], [0.0, 5.48, 14.2], [3.88, 0.69, 14.39], [3.4, 4.52, 14.39], [6.96, 3.02, 14.39], [5.6, 4.54, 14.75], [5.88, 1.1, 14.75], [2.76, 2.58, 14.75], [-0.66, 4.02, 15.26], [-0.94, 6.79, 15.26], [1.6, 5.64, 15.26], [0.66, 1.47, 16.12], [-3.81, 6.92, 16.12], [3.15, 8.06, 16.12], [3.9, 0.94, 16.63], [3.61, 4.38, 16.63], [6.73, 2.9, 16.63], [5.61, 4.8, 16.98], [6.1, 0.97, 16.98], [2.54, 2.46, 16.98], [0.0, 0.0, 17.18], [-0.86, 3.43, 17.38], [-1.35, 7.26, 17.38], [2.21, 5.76, 17.38], [0.85, 7.28, 17.73], [1.13, 3.85, 17.73], [-1.98, 5.32, 17.73], [4.09, 6.76, 18.24], [8.56, 1.3, 18.24], [1.6, 0.16, 18.24], [5.41, 4.21, 19.1], [5.69, 1.44, 19.1], [3.15, 2.58, 19.1], [-0.85, 3.68, 19.62], [-1.13, 7.12, 19.62], [1.98, 5.65, 19.62], [0.86, 7.54, 19.97], [1.35, 3.71, 19.97], [-2.21, 5.2, 19.97], [4.75, 2.74, 20.16], [3.88, 6.17, 20.36], [8.15, 1.78, 20.36], [2.21, 0.28, 20.36], [0.85, 1.8, 20.71], [-3.61, 6.59, 20.71], [2.76, 8.06, 20.71], [4.09, 1.28, 21.22], [3.81, 4.05, 21.22], [6.35, 2.9, 21.22], [0.66, 6.91, 22.12], [1.03, 4.2, 22.17], [-1.59, 5.24, 22.05], [3.87, 6.39, 22.68], [8.39, 1.62, 22.64], [1.9, 0.21, 22.63], [0.89, 2.07, 22.94], [-3.36, 6.47, 22.97], [2.58, 7.97, 22.91], [-0.02, 5.48, 23.07], [3.85, 0.68, 23.33], [3.52, 4.44, 23.3], [6.92, 3.03, 23.29], [5.67, 4.62, 23.79], [5.89, 1.07, 23.66], [2.75, 2.56, 23.82], [-0.75, 4.0, 24.16], [-1.26, 6.75, 24.03], [1.21, 5.77, 24.45], [0.5, 1.63, 25.23], [-3.78, 7.16, 25.23], [3.04, 7.86, 25.17], [3.96, 0.78, 25.55], [3.58, 4.56, 25.43], [6.68, 2.83, 25.54], [5.6, 4.68, 26.12], [6.09, 0.88, 25.84], [2.74, 2.54, 26.11], [0.02, 0.08, 26.3], [-0.8, 3.19, 26.04], [-1.43, 6.99, 26.16], [2.36, 6.1, 26.13], [1.14, 8.11, 27.69], [2.19, 5.26, 27.95], [-0.61, 3.75, 27.95], [4.09, 6.97, 27.52], [8.28, 1.29, 27.18], [1.35, 0.39, 27.59], [4.09, 6.2, 40.82], [2.5, 5.28, 40.82], [2.5, 7.11, 39.18], [4.09, 6.19, 37.46], [2.51, 5.27, 37.46], [2.5, 7.1, 35.75], [4.09, 6.19, 34.02], [2.5, 5.28, 34.02], [2.52, 7.12, 32.35], [4.07, 6.18, 30.65], [2.52, 5.29, 30.72], [2.51, 7.11, 28.92], [-2.24, 6.2, 40.82], [5.67, 5.28, 40.82], [-3.83, 7.11, 39.18], [-2.24, 6.19, 37.46], [5.67, 5.27, 37.46], [-3.83, 7.1, 35.75], [-2.24, 6.19, 34.02], [5.67, 5.28, 34.02], [-3.83, 7.1, 32.31], [-2.25, 6.19, 30.54], [5.64, 5.27, 30.52], [-3.9, 7.14, 28.95], [0.92, 6.2, 40.82], [-0.66, 5.28, 40.82], [-0.66, 7.11, 39.18], [0.92, 6.19, 37.46], [-0.66, 5.27, 37.46], [-0.66, 7.1, 35.75], [0.92, 6.19, 34.02], [-0.66, 5.28, 34.02], [-0.68, 7.11, 32.33], [0.92, 6.2, 30.69], [-0.66, 5.28, 30.67], [-0.51, 7.08, 29.01], [5.67, 3.46, 40.82], [4.08, 2.54, 40.82], [4.08, 4.37, 39.18], [5.67, 3.45, 37.46], [4.09, 2.53, 37.46], [4.09, 4.36, 35.75], [5.67, 3.45, 34.02], [4.09, 2.53, 34.02], [4.09, 4.36, 32.32], [5.64, 3.44, 30.49], [4.08, 2.55, 30.5], [3.86, 4.47, 28.86], [-0.66, 3.46, 40.82], [7.25, 2.54, 40.82], [-2.25, 4.37, 39.18], [-0.66, 3.45, 37.46], [7.25, 2.53, 37.46], [-2.24, 4.36, 35.75], [-0.66, 3.45, 34.02], [7.25, 2.53, 34.02], [-2.27, 4.37, 32.32], [-0.68, 3.46, 30.73], [7.24, 2.55, 30.58], [-2.19, 4.39, 28.96], [2.5, 3.46, 40.82], [0.92, 2.54, 40.82], [0.92, 4.37, 39.18], [2.5, 3.45, 37.46], [0.92, 2.53, 37.46], [0.92, 4.36, 35.75], [2.5, 3.45, 34.02], [0.92, 2.53, 34.02], [0.92, 4.36, 32.36], [2.5, 3.45, 30.61], [0.92, 2.55, 30.63], [0.87, 4.39, 29.06], [7.25, 0.72, 40.82], [0.92, 8.03, 40.82], [5.67, 1.63, 39.18], [7.25, 0.71, 37.46], [0.92, 8.02, 37.46], [5.67, 1.62, 35.75], [7.25, 0.71, 34.02], [0.92, 8.02, 34.02], [5.67, 1.63, 32.31], [7.26, 0.7, 30.62], [0.94, 7.99, 30.69], [5.75, 1.4, 29.0], [0.92, 0.72, 40.82], [4.08, 8.03, 40.82], [-0.66, 1.63, 39.18], [0.92, 0.71, 37.46], [4.09, 8.02, 37.46], [-0.66, 1.62, 35.75], [0.92, 0.71, 34.02], [4.09, 8.02, 34.02], [-0.67, 1.62, 32.33], [0.9, 0.72, 30.62], [4.08, 8.04, 30.61], [-0.65, 1.84, 28.96], [4.09, 0.72, 40.82], [-2.25, 8.03, 40.82], [2.5, 1.63, 39.18], [4.09, 0.71, 37.46], [-2.24, 8.02, 37.46], [2.5, 1.62, 35.75], [4.09, 0.71, 34.02], [-2.24, 8.02, 34.02], [2.5, 1.62, 32.31], [4.07, 0.7, 30.57], [-2.25, 8.01, 30.57], [2.43, 1.55, 28.93]], "relaxed_positions_A": [[0.8, 1.42, 7.18], [-3.93, 6.83, 7.18], [3.12, 8.22, 7.18], [4.02, 0.94, 7.62], [3.56, 4.27, 7.62], [6.67, 3.01, 7.62], [5.52, 4.82, 8.09], [6.16, 1.03, 8.09], [2.56, 2.37, 8.09], [9.49, 0.0, 8.0], [-0.98, 3.37, 8.53], [-1.34, 7.39, 8.53], [2.32, 5.69, 8.53], [0.89, 7.21, 8.68], [1.05, 3.85, 8.68], [-1.94, 5.39, 8.67], [4.11, 6.69, 9.3], [8.49, 1.32, 9.3], [1.65, 0.22, 9.3], [5.49, 4.18, 10.17], [5.62, 1.39, 10.17], [3.14, 2.66, 10.17], [-0.86, 3.71, 10.7], [-1.11, 7.11, 10.7], [1.97, 5.63, 10.7], [0.88, 7.52, 11.01], [1.32, 3.7, 11.01], [-2.21, 5.23, 11.01], [4.75, 2.74, 11.25], [3.89, 6.21, 11.4], [8.17, 1.75, 11.4], [2.18, 0.27, 11.4], [0.85, 1.81, 11.78], [-3.61, 6.59, 11.78], [2.76, 8.05, 11.78], [4.09, 1.28, 12.28], [3.81, 4.05, 12.28], [6.35, 2.9, 12.28], [0.66, 6.95, 13.14], [0.94, 4.18, 13.14], [-1.6, 5.32, 13.14], [3.9, 6.42, 13.65], [8.36, 1.64, 13.65], [1.98, 0.16, 13.65], [0.86, 2.05, 14.0], [-3.4, 6.45, 14.0], [2.54, 7.94, 14.0], [0.0, 5.48, 14.2], [3.88, 0.69, 14.39], [3.4, 4.52, 14.39], [6.96, 3.02, 14.39], [5.6, 4.54, 14.75], [5.88, 1.1, 14.75], [2.76, 2.58, 14.75], [-0.66, 4.02, 15.26], [-0.94, 6.79, 15.26], [1.6, 5.64, 15.26], [0.66, 1.47, 16.12], [-3.81, 6.92, 16.12], [3.15, 8.06, 16.12], [3.9, 0.94, 16.63], [3.61, 4.38, 16.63], [6.73, 2.9, 16.63], [5.61, 4.8, 16.98], [6.1, 0.97, 16.98], [2.54, 2.46, 16.98], [0.0, 0.0, 17.18], [-0.86, 3.43, 17.38], [-1.35, 7.26, 17.38], [2.21, 5.76, 17.38], [0.85, 7.28, 17.73], [1.13, 3.85, 17.73], [-1.98, 5.32, 17.73], [4.09, 6.76, 18.24], [8.56, 1.3, 18.24], [1.6, 0.16, 18.24], [5.41, 4.21, 19.1], [5.69, 1.44, 19.1], [3.15, 2.58, 19.1], [-0.85, 3.68, 19.62], [-1.13, 7.12, 19.62], [1.98, 5.65, 19.62], [0.86, 7.54, 19.97], [1.35, 3.71, 19.97], [-2.21, 5.2, 19.97], [4.75, 2.74, 20.16], [3.88, 6.17, 20.36], [8.15, 1.78, 20.36], [2.21, 0.28, 20.36], [0.85, 1.8, 20.71], [-3.61, 6.59, 20.71], [2.76, 8.06, 20.71], [4.09, 1.28, 21.22], [3.81, 4.05, 21.22], [6.35, 2.9, 21.22], [0.57, 7.03, 22.02], [0.99, 4.2, 22.01], [-1.62, 5.33, 21.99], [3.97, 6.41, 22.63], [8.38, 1.54, 22.62], [1.97, 0.16, 22.65], [0.85, 2.05, 23.0], [-3.35, 6.43, 22.99], [2.56, 7.86, 23.0], [-0.0, 5.48, 22.96], [3.9, 0.66, 23.34], [3.49, 4.48, 23.37], [6.97, 2.96, 23.35], [5.69, 4.55, 23.8], [5.93, 1.04, 23.71], [2.73, 2.55, 23.8], [-0.57, 3.91, 23.96], [-1.06, 6.6, 24.15], [1.59, 5.8, 24.01], [0.41, 1.49, 25.3], [-3.69, 7.03, 25.31], [3.07, 7.82, 25.3], [3.99, 0.72, 25.51], [3.6, 4.48, 25.53], [6.96, 2.81, 25.56], [5.65, 4.67, 26.14], [6.18, 0.9, 25.95], [2.78, 2.4, 26.13], [-0.07, -0.08, 26.33], [-0.51, 3.36, 26.04], [-1.43, 6.97, 26.24], [1.66, 5.23, 26.06], [0.76, 8.53, 27.87], [2.02, 5.7, 28.05], [-0.74, 3.71, 28.08], [4.41, 6.71, 27.61], [8.1, 0.91, 27.47], [1.23, 0.55, 27.64], [3.96, 6.5, 40.95], [2.37, 5.59, 40.95], [2.37, 7.41, 39.31], [3.96, 6.49, 37.59], [2.38, 5.58, 37.59], [2.38, 7.41, 35.88], [3.96, 6.49, 34.15], [2.38, 5.58, 34.15], [2.39, 7.41, 32.44], [3.95, 6.49, 30.69], [2.38, 5.59, 30.74], [2.45, 7.58, 28.61], [-2.37, 6.5, 40.95], [5.54, 5.59, 40.95], [-3.96, 7.41, 39.31], [-2.37, 6.49, 37.59], [5.54, 5.58, 37.59], [-3.95, 7.41, 35.88], [-2.37, 6.49, 34.15], [5.54, 5.58, 34.15], [-3.96, 7.4, 32.43], [-2.35, 6.48, 30.58], [5.52, 5.58, 30.59], [-3.94, 7.43, 29.08], [0.79, 6.5, 40.95], [-0.79, 5.59, 40.95], [-0.79, 7.41, 39.31], [0.79, 6.49, 37.59], [-0.79, 5.58, 37.59], [-0.79, 7.41, 35.88], [0.79, 6.49, 34.15], [-0.79, 5.58, 34.15], [-0.8, 7.41, 32.44], [0.81, 6.5, 30.75], [-0.79, 5.6, 30.68], [-0.59, 7.47, 29.0], [5.54, 3.76, 40.95], [3.96, 2.85, 40.95], [3.96, 4.67, 39.31], [5.54, 3.75, 37.59], [3.96, 2.84, 37.59], [3.96, 4.66, 35.88], [5.54, 3.75, 34.15], [3.96, 2.84, 34.15], [3.97, 4.66, 32.42], [5.53, 3.76, 30.55], [3.93, 2.87, 30.55], [3.8, 4.99, 28.76], [-0.79, 3.76, 40.95], [7.12, 2.85, 40.95], [-2.38, 4.67, 39.31], [-0.79, 3.75, 37.59], [7.13, 2.84, 37.59], [-2.37, 4.66, 35.88], [-0.79, 3.75, 34.15], [7.12, 2.84, 34.15], [-2.39, 4.67, 32.42], [-0.79, 3.74, 30.76], [7.11, 2.84, 30.67], [-2.28, 4.62, 28.94], [2.38, 3.76, 40.95], [0.79, 2.85, 40.95], [0.79, 4.67, 39.31], [2.38, 3.75, 37.59], [0.79, 2.84, 37.59], [0.79, 4.66, 35.88], [2.38, 3.75, 34.15], [0.79, 2.84, 34.15], [0.8, 4.66, 32.45], [2.39, 3.75, 30.63], [0.79, 2.83, 30.7], [0.74, 4.65, 29.09], [7.12, 1.02, 40.95], [0.79, 8.33, 40.95], [5.54, 1.93, 39.31], [7.12, 1.01, 37.59], [0.79, 8.32, 37.59], [5.54, 1.92, 35.88], [7.12, 1.01, 34.15], [0.79, 8.32, 34.15], [5.54, 1.93, 32.43], [7.14, 0.99, 30.7], [0.81, 8.31, 30.74], [5.52, 1.85, 29.11], [0.79, 1.02, 40.95], [3.96, 8.33, 40.95], [-0.79, 1.93, 39.31], [0.79, 1.01, 37.59], [3.96, 8.32, 37.59], [-0.79, 1.92, 35.88], [0.79, 1.01, 34.15], [3.96, 8.32, 34.15], [-0.79, 1.91, 32.44], [0.79, 1.01, 30.68], [3.94, 8.32, 30.68], [-0.8, 1.96, 29.02], [3.96, 1.02, 40.95], [-2.38, 8.33, 40.95], [2.37, 1.93, 39.31], [3.96, 1.01, 37.59], [-2.37, 8.32, 37.59], [2.38, 1.92, 35.88], [3.96, 1.01, 34.15], [-2.37, 8.32, 34.15], [2.38, 1.93, 32.42], [3.95, 1.0, 30.65], [-2.36, 8.32, 30.64], [2.27, 1.83, 28.96]], "largest_force_eV_per_A": 0.06}, "notes_on_the_results": {"warnings": ["The Fermi level has reached r²SCAN's own conduction band, whose carriers hold it back, so the barriers are less sure. The edges are read just behind the relaxed atoms.", "The joined cell has rearranged, moving an atom of O in In₆WO₁₂ by 2.5 Å, and another search could end elsewhere.", "The crystals have begun to react or mix, and the values include that. These atoms have lost at least half of their shortest bonds to their own crystal, and are bonded to the other: 3 O of In₆WO₁₂ (from In to Mg)."]}, "run_times": ["structure search with the learned potential PET-MAD and D3 (241 atoms): 684 s on 16 vCPUs (AMD EPYC).", "r²SCAN+rVV10 potentials and edges of a bulk crystal in our DFT code (19 atoms): 9 s on 16 vCPUs (Intel Xeon).", "HSE06 band edges of a bulk crystal in our DFT code (19 atoms): 12 s on 60 vCPUs (AMD EPYC).", "r²SCAN+rVV10 relaxation of a slab in our DFT code, 5 runs (108 to 241 atoms): 72 to 1,520 s each on 16 vCPUs (AMD EPYC, Intel Xeon).", "r²SCAN+rVV10 single point of a slab in our DFT code, 5 runs (108 to 241 atoms): 42 to 786 s each on 16 vCPUs (AMD EPYC, Intel Xeon)."]}